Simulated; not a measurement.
{"material": "amorphous Si₇₇La₂₃ oxynitride with 23% N", "family": "silicate, aluminate and oxynitride glasses", "design": {"Al": 0, "Mg": 0, "Sr": 0, "La": 23, "Y": 0, "Sc": 0, "Ta": 0, "Ti": 0, "nitrogen": 23}, "nominal_atomic_percent": {"Si": 28.62, "La": 8.55, "O": 48.38, "N": 14.45}, "method": "One small cell of this glass, which a learned potential quenched from the melt. r²SCAN in the DFT code relaxed the atoms without spin, in a cell whose volume the potential had set, and HSE06 was run on the result. A gap lies between a cell's highest filled and lowest empty levels at Γ, so tail and defect states count. The formation energy is from the elements' crystals and O₂ and N₂ molecules, with no correction. The quench is many orders of magnitude faster than any real melt's, and the glass has no hydrogen or pores, so a deposited film may be denser or lighter. This composition may crystallise, unmix or lose nitrogen when it is really melted.", "check_against_measurements": "None of these values has been checked against measurements.", "atoms_in_the_cell": {"La": 7, "N": 11, "O": 38, "Si": 22}, "shows_crystalline_order": false, "formation_energy_ev_per_atom": -2.634, "r2scan_gap_ev": 2.921, "hse06_gap_ev": 3.822, "relaxation": {"converged": true, "steps": 7, "energy_change_ev": -0.134, "largest_force_left_ev_per_angstrom": 0.049}, "structure_from_the_learned_potential": {"cubic_cell_side_angstrom": 10.283, "positions_angstrom": {"La": [[3.16, 5.557, 7.397], [6.659, 6.323, 9.786], [7.964, 0.698, 8.683], [5.467, 2.408, 5.166], [1.489, 4.054, 3.885], [2.516, 9.986, 4.094], [9.575, 6.796, 2.022]], "N": [[3.439, 4.855, 2.488], [0.074, 9.175, 2.785], [1.873, 3.047, 6.81], [1.929, 10.218, 6.993], [8.319, 2.601, 0.164], [6.702, 1.386, 2.056], [0.654, 8.206, 0.336], [9.887, 1.55, 7.498], [7.203, 7.825, 6.236], [5.787, 2.221, 9.601], [1.36, 6.098, 8.868]], "O": [[2.178, 2.04, 3.095], [9.831, 3.706, 5.65], [9.934, 4.195, 8.183], [4.721, 3.668, 7.267], [9.429, 1.803, 2.565], [8.099, 0.023, 4.02], [5.203, 6.743, 7.891], [0.161, 0.229, 5.114], [7.64, 5.282, 5.218], [0.826, 2.646, 0.872], [6.772, 8.703, 8.665], [5.519, 7.091, 4.431], [9.55, 8.138, 5.136], [1.914, 0.218, 1.355], [3.393, 2.339, 0.663], [6.817, 4.499, 8.654], [3.578, 1.32, 5.71], [9.005, 6.026, 9.959], [5.602, 4.16, 3.808], [4.753, 0.185, 0.553], [6.81, 2.161, 7.166], [6.051, 4.017, 1.224], [1.371, 6.272, 2.836], [4.524, 0.438, 3.307], [5.631, 6.291, 1.936], [3.615, 7.729, 2.877], [2.832, 8.358, 8.84], [9.362, 6.649, 7.43], [9.471, 4.618, 3.325], [4.629, 9.161, 7.018], [9.437, 9.319, 7.347], [2.974, 6.794, 0.584], [5.963, 8.87, 2.21], [9.766, 0.378, 0.431], [7.825, 2.688, 4.303], [7.834, 7.22, 3.441], [3.513, 1.312, 8.511], [2.635, 7.626, 6.278]], "Si": [[7.106, 6.813, 4.814], [2.841, 6.392, 2.155], [7.997, 1.445, 3.21], [9.616, 1.965, 0.936], [9.527, 9.484, 4.17], [2.991, 8.837, 7.292], [8.874, 7.937, 6.624], [5.462, 0.15, 2.04], [5.267, 7.575, 2.903], [10.007, 5.746, 8.673], [5.9, 8.145, 7.391], [0.18, 3.093, 7.114], [6.758, 2.615, 0.731], [1.862, 7.413, 9.803], [6.02, 3.215, 8.154], [8.628, 4.132, 4.609], [0.521, 9.589, 1.207], [5.105, 4.72, 2.403], [4.303, 1.469, 9.91], [2.713, 1.567, 7.073], [0.246, 0.195, 6.789], [2.111, 1.844, 1.496]]}}, "structure_relaxed_by_dft": {"cubic_cell_side_angstrom": 10.283, "positions_angstrom": {"La": [[3.151, 5.531, 7.458], [6.634, 6.355, 9.805], [7.978, 0.686, 8.703], [5.513, 2.308, 5.204], [1.534, 4.123, 3.88], [2.519, 10.02, 4.122], [9.59, 6.764, 1.996]], "N": [[3.443, 4.863, 2.416], [0.047, 9.163, 2.774], [1.847, 3.08, 6.918], [1.939, 10.241, 6.994], [8.332, 2.593, 0.143], [6.722, 1.354, 2.045], [0.655, 8.204, 0.344], [9.859, 1.558, 7.468], [7.194, 7.843, 6.231], [5.801, 2.194, 9.61], [1.319, 6.111, 8.856]], "O": [[2.17, 2.088, 3.089], [9.85, 3.734, 5.66], [9.861, 4.201, 8.198], [4.722, 3.606, 7.271], [9.439, 1.794, 2.539], [8.097, 0.053, 4.044], [5.193, 6.768, 7.901], [0.169, 0.196, 5.118], [7.626, 5.277, 5.175], [0.834, 2.646, 0.842], [6.765, 8.738, 8.652], [5.52, 7.06, 4.431], [9.547, 8.131, 5.146], [1.913, 0.225, 1.396], [3.4, 2.314, 0.653], [6.746, 4.532, 8.695], [3.522, 1.398, 5.692], [8.973, 6.055, 9.965], [5.481, 4.067, 3.855], [4.747, 0.151, 0.571], [6.871, 2.194, 7.198], [6.069, 3.971, 1.279], [1.396, 6.292, 2.789], [4.561, 0.418, 3.342], [5.67, 6.244, 1.967], [3.636, 7.712, 2.837], [2.824, 8.365, 8.81], [9.334, 6.66, 7.435], [9.516, 4.642, 3.337], [4.62, 9.165, 6.986], [9.46, 9.315, 7.368], [2.986, 6.794, 0.517], [5.968, 8.846, 2.208], [9.791, 0.387, 0.402], [7.849, 2.715, 4.269], [7.84, 7.242, 3.435], [3.543, 1.303, 8.508], [2.618, 7.623, 6.26]], "Si": [[7.113, 6.826, 4.802], [2.855, 6.397, 2.085], [8.018, 1.454, 3.202], [9.633, 1.966, 0.916], [9.516, 9.468, 4.171], [2.982, 8.83, 7.265], [8.87, 7.953, 6.632], [5.472, 0.125, 2.048], [5.279, 7.544, 2.896], [9.966, 5.752, 8.68], [5.891, 8.162, 7.395], [0.148, 3.113, 7.142], [6.775, 2.6, 0.725], [1.846, 7.436, 9.77], [6.026, 3.217, 8.164], [8.658, 4.146, 4.609], [0.525, 9.591, 1.204], [5.105, 4.677, 2.435], [4.318, 1.434, 9.914], [2.71, 1.599, 7.096], [0.245, 0.198, 6.79], [2.109, 1.854, 1.493]]}}, "run_times": ["a learned potential's quench at 7 K/ps in LAMMPS, 4 melts to a run, 4 runs (401 atoms): 3,558 to 3,766 s each on 4 vCPUs (AMD EPYC).", "a learned potential's quench of 6 small cells in LAMMPS (78 atoms): 194 s on 4 vCPUs (AMD EPYC).", "r²SCAN relaxation, 6 runs (78 to 81 atoms): 38 to 100 s each on 16 vCPUs (Intel Xeon).", "r²SCAN single point, 6 runs (78 to 81 atoms): 7 to 17 s each on 16 vCPUs (Intel Xeon).", "HSE06 single point, 6 runs (78 to 81 atoms): 18 to 33 s each on 16 vCPUs (Intel Xeon)."]}